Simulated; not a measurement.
{"film": "Al3Sc", "space_group": "Pm-3m (221)", "method": "Exact exchange with the random phase approximation (RPA) on PBEsol's orbitals, in our DFT code, on rev-vdW-DF2's structures, with a screening cutoff of 400 eV whose convergence wasn't tested. Fermi–Dirac smearing of 0.1 eV is roughly taken out by the mean of the energy and the free energy, which wasn't tested against narrower widths. The RPA's values haven't been checked against measurements. The functionals beside it: Plane-wave PAW DFT in our DFT code, with no Hubbard U or spin–orbit coupling. rev-vdW-DF2 made the structures, and the other functionals are single points on those. Each energy had a search for lower electronic states, and is extrapolated to no smearing. optB88-vdW is close kin to rev-vdW-DF2, so their agreement shows little, and RPBE has no dispersion, which leaves layered and molecular crystals strained or unbound. VASP repeats three of the functionals on the same structures and meshes, at 600 eV, with its GW datasets for the transition metals, as the lower of runs with and without spin.", "doubt": "r²SCAN+rVV10's value counts from a magnetic state of Sc, which has no moment in rev-vdW-DF2.", "static_energy_of_formation_from_the_solid_elements_in_eV_an_atom": {"by_mesh": [{"k_meshes": {"Al3Sc": "5×5×5", "Al": "9×9×9", "Sc": "8×8×4"}, "RPA": -0.457}, {"k_meshes": {"Al3Sc": "7×7×7", "Al": "12×12×12", "Sc": "10×10×6"}, "RPA": -0.457}, {"k_meshes": {"Al3Sc": "8×8×8", "Al": "14×14×14", "Sc": "12×12×7"}, "RPA": -0.457}], "functionals": {"rev-vdW-DF2": -0.48, "r²SCAN+rVV10": -0.496, "optB88-vdW": -0.487, "RPBE": -0.44}, "functionals_in_VASP": {"rev-vdW-DF2": -0.478, "r²SCAN+rVV10": -0.493, "optB88-vdW": -0.486}}, "VASP's_as_a_percentage_of_dft's": {"rev-vdW-DF2": 99.6, "r²SCAN+rVV10": 99.4, "optB88-vdW": 99.8}, "functionals_as_percentages_of_the_RPA_on_its_finest_mesh": {"rev-vdW-DF2": 105, "r²SCAN+rVV10": 109, "optB88-vdW": 107, "RPBE": 96}, "structure_in_rev-vdW-DF2": {"cell": {"a_Å": 4.094, "b_Å": 4.094, "c_Å": 4.094, "alpha": 90.0, "beta": 90.0, "gamma": 90.0}, "fractional_positions": "Sc 0.0000 0.0000 0.0000; Al 0.5000 0.0000 0.5000; Al 0.0000 0.5000 0.5000; Al 0.5000 0.5000 0.0000"}, "run_times": ["the RPA on PBEsol's orbitals, in our DFT code, 5 runs (1 to 4 atoms): 8 to 13 s each on one H200.", "the RPA on PBEsol's orbitals, in our DFT code, 4 runs (2 to 4 atoms): 9 to 11 s each on one H100."]}